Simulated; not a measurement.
{"property": "cleavage with guests", "host": "Ir", "host_structure": "fcc", "plane": "(1 1 1)", "guest": "H between sites", "coverage": "31.27 per nm², which is 2 in 1 of the plane's own cells", "series": ["The cleavage of fcc Ir on (1 1 1), with guests between sites, 2 in 1 cell", "The cleavage of fcc Ir on (1 1 1), with H between sites"], "definition": "The guests lie in an ordered sheet at the cut. The work of separation is the energy to part the crystal at a cut, per unit area, and so is the sum of the two new faces' energies. The rigid one moves the two sides apart with no atom relaxed, and the traction is its slope with the opening. The relaxed work's change for each guest is the guest's energy on the new face less that in the crystal, which is the segregation energy in Rice and Wang's theory of embrittlement. A negative one weakens the crystal. The number of guests is fixed, as in a fast fracture, and every cell is neutral. The relaxed work takes them from their lowest form in the crystal to their lowest on a face, and the rigid one parts the crystal as it has relaxed around them. The rigid values are those of one cut. The cut one layer further along, or one that leaves the guests on the other half, can be weaker. Other defects of the same atoms in the crystal, such as a guest on a host atom's site, with that atom pushed out, weren't searched, and may be lower. The z axis is the plane's normal, so a slab's upper face is (1 1 1).", "method": "r²SCAN in VASP 6.6.1 (a patched build), on 7 sites that are 15.5 Å thick, in a cell of 2.72 × 2.72 Å at 60°, with about 12.5 Å of vacuum once they're apart. The learned potential PET-MAD ranked the plane's cuts, of which r²SCAN's lowest was taken, and searched the clean faces for a reconstruction in this cell. It then relaxed the guest from a grid over the faces and from just under them, with the second on either face or in a molecule, and from the crystal's empty spheres near the cut, in 368 relaxations. r²SCAN relaxed the lowest forms, and every value and structure here is DFT's. In the crystal the plane's lattice and the cell's lean were held, and its height relaxed on the coarser mesh, so the traction at no opening isn't quite zero. The guest was given no moment of its own in its relaxations. In the guest's relaxations, the host's own atoms were given moments only on a face whose clean form has some. Proposed forms in which a layer peels off, or a whole dense plane of a clean face slides onto other sites, were left out, since in a metastable crystal they begin another phase. The slab's middle, with 1 of its atoms, was held as in the crystal. The rest was relaxed on 100 k-points, and the energy is on 289 k-points, with Methfessel–Paxton smearing of 0.16 eV and, where its faces differ, a dipole correction. A relaxation had that only if the slab has a gap and its two vacuum levels differ by over 1 eV. The closed cell has the same points in the plane, and its cut was opened by lengthening its third vector, with fewer points along that as it opens, which can move the curve's tail by up to 3% of the work. All values are from plane waves to 600 eV and the PAW datasets Ir_sv_GW and H_GW. Stresses were corrected for the basis's Pulay stress. Moments, parallel on each face, were tried on any d elements among the atoms that lose bonds. A magnetic state is given if it's over 4 meV lower, so where moments are just setting in, a traction can be too high by a few per cent of the peak. PBEsol, RPBE and r²SCAN+rVV10 repeated the key energies, and the traction at r²SCAN's peak, as single points on its structures, strained to their own lattices, but for r²SCAN+rVV10, which is on r²SCAN's. The other functionals had the starting moments of r²SCAN's magnetic states, and tried no others. Bader's charges are from critic2. Neighbours are listed out to 3.32 Å, or to 1.22 times the nearest one's distance if that is more, and gaps are those on the k-mesh. There is no spin–orbit coupling, zero-point motion or temperature.", "known_errors": "On the cases calculated so far, the main method passed its check against published measurements, most of them taken from abstracts or at second hand: against hydrogen's measured heats of adsorption on metals, less those of solution, the sign was right in 16 of 16. The size was off by 27% (0.19 eV) at the median of 16, and typically 1.3 times the measured one, and the order was right in 96% of the pairs whose measurements differ by over 30%. In a few tests, a finer k-mesh, a thicker slab or single points in a second code, our DFT code, moved a guest's change in the relaxed work by about 0.01 eV, or under 1% of its cell's work. A harder search of 9 random cases moved none by over 0.01 eV. Those forms are included, but a face, or a guest on a site, may have a lower one too. The changes in the rigid work and the traction depend far more on the guest's form, and on how it lies to the cut: with N in AlN, two equally low forms give the first as 0.0 and −1.0 eV. ", "doubts": ["Some of these results are doubtful; see the notes after them."], "change_in_the_relaxed_work_eV_per_guest": {"r2SCAN": -0.99, "PBEsol": -1.04, "RPBE": -0.87, "r2SCAN+rVV10": -1.09}, "agreement_on_that_change": "The methods agree on the sign. They span 0.22 eV, or 22% of their mean size.", "change_in_the_relaxed_work_percent": {"r2SCAN": -97.8, "PBEsol": -97.9, "RPBE": -102.6, "r2SCAN+rVV10": -91.9}, "change_in_the_rigid_work_eV_per_guest": {"r2SCAN": -1.0, "PBEsol": -1.05, "RPBE": -0.88, "r2SCAN+rVV10": -1.1}, "change_in_the_peak_traction_percent": {"r2SCAN": -98.0, "PBEsol": -98.1, "RPBE": -102.5, "r2SCAN+rVV10": -94.8}, "agreement_on_the_traction's_change": "The methods agree on the sign. They span 7.7 percentage points, or 8% of their mean size.", "relaxed_work_of_separation_J_per_m2": {"with_guests": {"r2SCAN": 0.111, "PBEsol": 0.114, "RPBE": -0.11, "r2SCAN+rVV10": 0.482}, "clean": {"r2SCAN": 5.06, "PBEsol": 5.36, "RPBE": 4.17, "r2SCAN+rVV10": 5.92}}, "peak_traction_GPa": {"with_guests": {"r2SCAN": 0.83, "PBEsol": 0.87, "RPBE": -0.94, "r2SCAN+rVV10": 2.36}, "clean": {"r2SCAN": 42.7, "PBEsol": 45.3, "RPBE": 37.6, "r2SCAN+rVV10": 45.3}}, "cut": {"bonds_broken_in_the_cell": "3 Ir–Ir of 2.72 Å", "outermost_atoms": "1 Ir on both faces", "gap_between_its_atomic_planes_ang": 2.22}, "perfect_crystal_r2SCAN": {"space_group": "Fm-3m (225)", "conventional_cell_to_which_the_indices_refer": {"a_ang": 3.843}, "atoms": [{"element": "Ir", "neighbours_ang": "12 Ir at 2.718", "bader_charge_e": 0.0}]}, "guest_in_the_crystal_r2SCAN": {"guests": [{"distance_from_the_cut's_middle_ang": 0.9, "neighbours_ang": "1 Ir at 1.585, 2 H at 2.362, 1 H at 2.442, 6 H at 2.718, 2 Ir at 3.121, 2 Ir at 3.146, 2 Ir at 3.172", "bader_charge_e": -0.01}, {"distance_from_the_cut's_middle_ang": 0.9, "neighbours_ang": "1 Ir at 1.586, 2 H at 2.362, 1 H at 2.442, 6 H at 2.718, 2 Ir at 3.128, 2 Ir at 3.146, 2 Ir at 3.165", "bader_charge_e": -0.01}], "expansion_along_the_normal_on_the_coarser_mesh_ang": 2.71, "starts_on_the_coarser_mesh": [{"start": "one of the search's", "energy_eV": 0.13, "guests": [{"distance_from_the_cut's_middle_ang": 0.9, "neighbours_ang": "3 Ir at 1.812, 3 H at 1.859, 6 H at 2.718, 3 Ir at 3.132, 3 Ir at 3.267, 3 H at 3.292"}, {"distance_from_the_cut's_middle_ang": 0.09, "neighbours_ang": "1 Ir at 1.715, 3 H at 1.859, 1 Ir at 1.903, 6 H at 2.718, 6 Ir at 3.213, 3 H at 3.292"}]}, {"start": "one of the search's", "ended": "as the one given"}, {"start": "one of the search's", "energy_eV": 0.26, "guests": [{"distance_from_the_cut's_middle_ang": 1.09, "neighbours_ang": "3 Ir at 1.881, 3 H at 2.684, 6 H at 2.718, 1 Ir at 3.214, 3 Ir at 3.305"}, {"distance_from_the_cut's_middle_ang": 1.09, "neighbours_ang": "3 Ir at 1.881, 3 H at 2.684, 6 H at 2.718, 1 Ir at 3.214, 3 Ir at 3.305"}]}, {"start": "one of the search's", "energy_eV": 0.3, "guests": [{"distance_from_the_cut's_middle_ang": 1.1, "neighbours_ang": "2 Ir at 1.793, 1 Ir at 2.283, 1 H at 2.666, 1 H at 2.693, 6 H at 2.718, 1 Ir at 2.934, 1 H at 3.039"}, {"distance_from_the_cut's_middle_ang": 1.18, "neighbours_ang": "1 Ir at 1.863, 2 Ir at 1.888, 1 H at 2.666, 1 H at 2.693, 6 H at 2.718, 1 H at 3.039, 2 Ir at 3.295"}]}, {"start": "one of the search's", "energy_eV": 0.11, "guests": [{"distance_from_the_cut's_middle_ang": 0.79, "neighbours_ang": "1 Ir at 1.586, 1 H at 2.135, 6 H at 2.718, 3 Ir at 3.138, 3 Ir at 3.155"}, {"distance_from_the_cut's_middle_ang": 1.34, "neighbours_ang": "2 Ir at 1.870, 1 Ir at 1.895, 1 H at 2.135, 6 H at 2.718, 1 Ir at 3.284, 2 Ir at 3.313"}]}, {"start": "a shake of the best", "energy_eV": 0.0}], "structure": {"cell_ang": [[2.718, 0.0, 0.0], [1.359, 2.354, 0.0], [-1.359, 0.785, 18.239]], "atoms_ang": ["Ir 1.264 0.792 2.509", "Ir 2.628 1.574 4.687", "Ir 3.991 2.356 6.923", "Ir 5.350 3.140 9.144", "Ir 6.709 3.924 11.364", "Ir 8.073 4.706 13.601", "Ir 9.437 5.488 15.779", "H 5.390 3.117 17.364", "H 6.678 5.512 0.923"]}}, "guest_on_a_face_r2SCAN": {"guests": [{"face": "upper", "height_over_the_host's_outermost_atom_ang": 1.58, "neighbours_ang": "1 Ir at 1.583, 6 H at 2.718, 1 Ir at 3.115, 2 Ir at 3.130, 2 Ir at 3.160, 1 Ir at 3.175", "bader_charge_e": -0.03}, {"face": "lower", "height_over_the_host's_outermost_atom_ang": 1.58, "neighbours_ang": "1 Ir at 1.582, 6 H at 2.718, 1 Ir at 3.107, 1 Ir at 3.118, 1 Ir at 3.134, 1 Ir at 3.155, 1 Ir at 3.171, 1 Ir at 3.182", "bader_charge_e": -0.03}], "work_function_eV": 5.51, "starts_on_the_coarser_mesh": [{"start": "one of the search's", "ended": "as the one given"}, {"start": "one of the search's", "energy_eV": 0.11, "guests": [{"face": "upper", "height_over_the_host's_outermost_atom_ang": 1.03, "neighbours_ang": "1 Ir at 1.871, 2 Ir at 1.882, 6 H at 2.718, 2 Ir at 3.300, 1 Ir at 3.312"}, {"face": "lower", "height_over_the_host's_outermost_atom_ang": 1.58, "neighbours_ang": "1 Ir at 1.582, 6 H at 2.718, 6 Ir at 3.145"}]}, {"start": "one of the search's", "energy_eV": 0.28, "guests": [{"face": "upper", "height_over_the_host's_outermost_atom_ang": 1.04, "neighbours_ang": "1 Ir at 1.865, 2 Ir at 1.888, 6 H at 2.718, 2 Ir at 3.296"}, {"face": "lower", "height_over_the_host's_outermost_atom_ang": 1.04, "neighbours_ang": "1 Ir at 1.865, 2 Ir at 1.888, 6 H at 2.718, 2 Ir at 3.296"}]}, {"start": "a shake of the best", "energy_eV": 0.0}], "structure": {"cell_ang": [[2.718, 0.0, 0.0], [1.359, 2.354, 0.0], [0.0, 0.0, 25.8]], "atoms_ang": ["Ir 1.353 0.778 6.274", "Ir 2.717 1.567 8.451", "Ir 4.079 2.355 10.687", "Ir 5.435 3.138 12.907", "Ir 6.797 3.923 15.127", "Ir 8.151 4.708 17.363", "Ir 9.505 5.493 19.540", "H 1.317 0.785 21.122", "H 4.040 0.746 4.692"]}}, "clean_slab_r2SCAN": {"work_function_eV": 5.52, "largest_move_from_the_crystal's_sites_ang": 0.06}, "rigid_opening_with_guests_r2SCAN": {"columns": ["opening_ang", "energy_J_per_m2", "traction_GPa"], "rows": ["0 | 0.0 | -0.05", "0.25 | 0.01 | 0.62", "0.45 | 0.025 | 0.81", "0.51 | 0.03 | 0.83", "0.65 | 0.041 | 0.79", "0.9 | 0.06 | 0.66", "1.4 | 0.087 | 0.37", "2.2 | 0.103 | 0.1", "apart | 0.111 | –"]}, "rigid_opening_clean_r2SCAN": {"columns": ["opening_ang", "energy_J_per_m2", "traction_GPa"], "rows": ["0 | 0.0 | 0.4", "0.25 | 0.571 | 37.6", "0.45 | 1.403 | 42.7", "0.65 | 2.223 | 38.4", "0.9 | 3.076 | 29.7", "1.4 | 4.166 | 15.0", "2.2 | 4.856 | 4.29", "apart | 5.131 | –"]}, "notes_on_the_results": {"doubts": ["The guests by themselves part the crystal by 2.7 Å, so the work is only what is left of it. A work under about 0.02 J/m², or a traction under about 0.5 GPa, is within its error of zero."]}, "run_times": ["r²SCAN relaxation of the crystal, in VASP (1 atoms): 229 s on 16 vCPUs (AMD EPYC).", "a search of cuts and their faces on the learned potential PET-MAD (7 atoms): 72 s on 16 vCPUs (Intel Xeon).", "r²SCAN relaxation of a slab, in VASP, 5 runs (7 to 9 atoms): 109 to 591 s each on 16 vCPUs (AMD EPYC).", "r²SCAN trial of moments, in VASP, 2 runs (7 atoms): 237 to 312 s each on 16 vCPUs (AMD EPYC, Intel Xeon).", "r²SCAN relaxation of a slab, from a shake, in VASP, 3 runs (7 to 9 atoms): 424 to 738 s each on 16 vCPUs (AMD EPYC, Intel Xeon).", "a search of faces in a wider cell on the learned potential PET-MAD (7 atoms): 82 s on 16 vCPUs (AMD EPYC).", "a search of a guest's sites on the learned potential PET-MAD (7 atoms): 63 s on 16 vCPUs (Intel Xeon).", "r²SCAN single point of the closed cell, in VASP, 3 runs (7 to 9 atoms): 211 to 488 s each on 16 vCPUs (AMD EPYC, Intel Xeon).", "r²SCAN single point of a slab, in VASP, 4 runs (7 to 9 atoms): 214 to 1,021 s each on 16 vCPUs (AMD EPYC, Intel Xeon).", "r²SCAN single point of a partly opened cut, in VASP, 13 runs (7 to 9 atoms): 180 to 1,256 s each on 16 vCPUs (AMD EPYC, Intel Xeon).", "PBEsol relaxation of the crystal, in VASP (1 atoms): 30 s on 16 vCPUs (AMD EPYC).", "PBEsol single point of the closed cell, in VASP, 2 runs (7 to 9 atoms): 70 to 174 s each on 16 vCPUs (Intel Xeon).", "PBEsol single point of a slab, in VASP, 4 runs (7 to 9 atoms): 79 to 364 s each on 16 vCPUs (AMD EPYC, Intel Xeon).", "PBEsol single point of a partly opened cut, in VASP, 2 runs (7 to 9 atoms): 98 to 119 s each on 16 vCPUs (AMD EPYC).", "RPBE relaxation of the crystal, in VASP (1 atoms): 33 s on 16 vCPUs (AMD EPYC).", "RPBE single point of the closed cell, in VASP, 2 runs (7 to 9 atoms): 117 to 168 s each on 16 vCPUs (AMD EPYC).", "RPBE single point of a slab, in VASP, 4 runs (7 to 9 atoms): 80 to 319 s each on 16 vCPUs (AMD EPYC, Intel Xeon).", "RPBE single point of a partly opened cut, in VASP, 2 runs (7 to 9 atoms): 87 to 138 s each on 16 vCPUs (AMD EPYC, Intel Xeon).", "r²SCAN+rVV10 single point of the closed cell, in VASP, 2 runs (7 to 9 atoms): 180 to 585 s each on 16 vCPUs (AMD EPYC, Intel Xeon).", "r²SCAN+rVV10 single point of a slab, in VASP, 4 runs (7 to 9 atoms): 258 to 1,172 s each on 16 vCPUs (AMD EPYC, Intel Xeon).", "r²SCAN+rVV10 single point of a partly opened cut, in VASP, 2 runs (7 to 9 atoms): 514 to 741 s each on 16 vCPUs (AMD EPYC).", "a search of a guest's sites in the crystal on the learned potential PET-MAD (7 atoms): 99 s on 16 vCPUs (Intel Xeon).", "r²SCAN relaxation of the crystal with its guest, in VASP, 5 runs (9 atoms): 493 to 3,186 s each on 16 vCPUs (Intel Xeon).", "r²SCAN relaxation of the crystal with its guest, from a shake, in VASP (9 atoms): 2,350 s on 16 vCPUs (Intel Xeon)."]}